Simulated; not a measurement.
{"formula": "GdYBr3", "space_group": "C2/m", "property": "magnetic ground state among collinear orders", "method": {"name": "r²SCAN+rVV10", "program": "dft", "known_error": "On compounds whose moments are Gd's in our tests, it told rightly whether a magnet has a net moment or is an antiferromagnet in 74 of 88, and gave a net moment to 14 of the 68 antiferromagnets. Its competing phases and elements may have used any of our builds. Put on one zero, their energies agreed within 0.13 meV per atom in nine of ten, but about one magnetic run in fifty ended in another state."}, "notes": ["The moments are spins alone, and a site's is that within a sphere whose radius is about 0.4 of its atom's shortest bond."], "caution": "Some of these results are doubtful; see the notes after them.", "structure": {"cell": {"a": 16.265, "b": 3.918, "c": 10.724, "beta": 118.9}, "sites": [["Gd", "4i", 0.1355, 0, 0.289], ["Y", "4i", 0.4182, 0, 0.0483], ["Br", "4i", 0.0487, 0, 0.7333], ["Br", "4i", 0.2264, 0, 0.1171], ["Br", "4i", 0.3425, 0, 0.4875]], "relaxed_in": "r²SCAN+rVV10", "starting_structure": "a guess, made by putting other elements into another crystal's structure, and relaxing or resizing it with learned potentials"}, "values": {"magnetic_order": "antiferromagnetic", "kind_of_order_is_decided_in_this_method": true, "net_moment_μB_per_formula_unit": 0.0, "site_moments_μB": {"Gd": [7.11, -7.11]}, "list_of_orders": [{"order": "the ground state's order (spins opposed in none of the Gd–Gd pairs at 3.92 Å, none at 4.68 Å, all at 5.61 Å and all at 7.69 Å)", "energy_meV_per_magnetic_atom": -18.5}, {"order": "spins opposed in none of the Gd–Gd pairs at 3.92 Å, none at 4.68 Å, all at 5.61 Å and none at 7.69 Å", "energy_meV_per_magnetic_atom": -18.4}, {"order": "spins opposed in none of the Gd–Gd pairs at 3.92 Å, all at 4.68 Å, all at 5.61 Å and none at 7.69 Å", "energy_meV_per_magnetic_atom": -18.2}, {"order": "spins opposed in none of the Gd–Gd pairs at 3.92 Å, all at 4.68 Å, all at 5.61 Å and all at 7.69 Å", "energy_meV_per_magnetic_atom": -18.1}, {"order": "spins opposed in all of the Gd–Gd pairs at 3.92 Å, half at 4.68 Å, all at 5.61 Å and none at 7.69 Å", "energy_meV_per_magnetic_atom": -13.4}, {"order": "parallel spins", "energy_meV_per_magnetic_atom": 0}]}, "ground_state": {"method": "r²SCAN+rVV10", "program": "dft", "energy_above_hull_meV_per_atom": 25}, "notes_on_the_results": {"notes": ["By their coarse meshes of k-points, the list's energies can be several meV off.", "The crystal's relaxation moved far from the starting structure.", "The crystal's strongest bonds, judged by their lengths, formed layers before its relaxation, and now form a three-dimensional network.", "Spins are parallel out to 4.68 Å, and opposed in all of the Gd–Gd pairs at 5.61 Å and in all at 6.84 Å. The spins form (100) layers 3.3 to 3.9 Å apart, two up and two down.", "This is the lowest state found from 17 collinear starts. The list's distances and energies, per Gd, are from rougher runs with fewer k-points, on the structure relaxed from parallel spins. With the full k-points, and relaxed only where that promised a gain, this state lies 18.5 meV per Gd below parallel spins. Relaxing this order promised next to no gain, so its structure is the one to which the parallel start relaxed. The list leaves out further states, from −13.3 up.", "At its size, the gap in r²SCAN+rVV10 is typically 20 to 40% too narrow, by our tests, and can be under half the real one."]}}